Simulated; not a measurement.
{"formula": "NaCa3OsO6", "space_group": "R-3c", "property": "a calculation that gave no result", "of": {"calculation": "magnetocrystalline anisotropy", "settings": {"functional": "r2SCAN", "self-consistent": false}}, "method": {"name": "magnetocrystalline anisotropy, for the crystal as relaxed in r²SCAN", "program": "dft"}, "notes": ["The remaining notes are on the crystal's structure and ground state.", "With spin–orbit coupling a gap in r²SCAN is usually too narrow, so it needn't be nearer the real one than the gap without.", "The magnetic orders were compared without spin–orbit coupling, which is strong on Os, and can change which is lowest.", "r²SCAN can choose the wrong magnetic order, or give one to a crystal that really has none."], "caution": "The crystal's structure or ground state is in some doubt; see the notes after the results.", "structure": {"cell": {"a": 9.254, "c": 11.157}, "sites": [["Na", "6a", 0, 0, 0.25], ["Ca", "18e", 0.3529, 0, 0.25], ["Os", "6b", 0, 0, 0], ["O", "36f", 0.0319, 0.1892, 0.3996]], "relaxed_in": "r²SCAN", "starting_structure": "a guess, made by putting other elements into another crystal's structure, and relaxing or resizing it with learned potentials"}, "ground_state": {"method": "r²SCAN", "program": "dft", "energy_above_hull_meV_per_atom": 0, "magnetic_order": "antiferromagnetic"}, "notes_on_the_results": {"notes": ["The anisotropy is not settled, since the spins' response to spin–orbit coupling could not be solved in second variation. Self-consistent runs, which don't need that response, weren't made.", "The remaining notes are on the crystal's structure and ground state.", "Without a U, the gap in r²SCAN of a compound with moments on an open d shell can be several times too narrow."]}, "run_times": {"this_calculation": ["r²SCAN single point with force-theorem magnetic anisotropy, stopped by an error (22 atoms, 32 k-points, spin-polarised): 22 s on 16 vCPUs (Intel Xeon).", "r²SCAN single point (22 atoms, 32 k-points, spin-polarised): 39 s on 4 vCPUs (Intel Xeon).", "pymatgen, Ewald sums of magnetic dipoles: 1 s on 4 vCPUs (AMD EPYC).", "Together these used 8.5 vCPU-minutes."]}}